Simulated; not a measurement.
{"formula": "SrAg2P4O12", "space_group": "P4/nbm", "property": "effective masses", "method": {"name": "r²SCAN without spin–orbit coupling or phonons, as the bare bands' conductivity masses, averaged over each edge's carriers at 300 K", "program": "The DFT code and BoltzTraP2 26.3.1", "known_error": "We have no test on bands as narrow as its holes', whose masses depend strongly on the functional, and whose real carriers often hop as small polarons, while in our tests the electrons' masses of 12 semiconductors were 8% off HSE06's."}, "notes": ["A carrier's mass is the harmonic mean over directions.", "The distance to the next band is the least at one k-point, among the states within 0.1 eV of the edge.", "The remaining notes are on the crystal's structure and ground state.", "r²SCAN puts Cu's and Ag's filled d levels too high, so such a compound's gap is typically 0.8 to 1.5 eV too narrow, and can close."], "structure": {"origin_choice": 2, "cell": {"a": 9.918, "c": 5.122}, "sites": [["Ag", "4e", 0, 0, 0], ["Sr", "2a", 0.25, 0.25, 0], ["P", "8l", 0.5374, 0.25, 0.5], ["O", "8m", 0.1397, 0.8603, 0.3799], ["O", "16n", 0.0378, 0.1929, 0.2744]], "relaxed_in": "r²SCAN", "starting_structure": "a guess, made by putting other elements into another crystal's structure, and relaxing or resizing it with learned potentials"}, "values": {"electron_mass_mₑ": 0.5, "electron_masses_by_direction_mₑ": {"in the ab plane": 0.52, "along c": 0.47}, "electron_density_of_states_mass_mₑ": 0.5, "effective_density_of_conduction_states_at_300_K_per_cm3": 8.8e+18, "conduction_bottom_at": "Γ", "distance_to_the_next_conduction_band_eV": 1.34, "hole_mass_mₑ": 3.2, "hole_masses_by_direction_mₑ": {"in the ab plane": 3.9, "along c": 2.3}, "hole_density_of_states_mass_mₑ": 4.7, "effective_density_of_valence_states_at_300_K_per_cm3": 2.6e+20, "valence_top_at": "Z", "distance_to_the_next_valence_band_eV": 0.06}, "ground_state": {"method": "r²SCAN", "program": "dft", "energy_above_hull_meV_per_atom": 0, "magnetic_order": "none"}, "run_times": {"this_property": ["r²SCAN single point with band energies, 5 runs (38 atoms, 24 k-points): from 15 s (bands at 21 k-points) to 74 s (bands at 320 k-points) on 16 vCPUs (AMD EPYC), summing to 3.6 min.", "r²SCAN single point with band energies (38 atoms, 24 k-points, bands at 3 k-points): 22 s on 4 vCPUs (AMD EPYC).", "BoltzTraP2, band interpolation and Boltzmann transport (38 atoms, 5 bands, 311 irreducible k-points): 5 s on 4 vCPUs (Intel Xeon).", "Together these used 59 vCPU-minutes."]}}